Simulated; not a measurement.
{"subject": "Segregation of Al in place of Hf, at charge -1, to the (101) twin boundary of HfO2 (monoclinic)", "series": ["Guests in place of Hf at the (101) twin boundary of HfO2 (monoclinic), in which the guest or its charge changes", "Al in place of Hf, at charge -1, at the grain boundaries of HfO2 (monoclinic), in which the boundary changes"], "method": "Plane-wave PAW r²SCAN, at a cutoff of 540 eV, with no spin–orbit coupling, zero-point energy or entropy. The periodic cell has 240 sites and one guest for every 0.82 nm² of the boundary, 9.5 Å from its images. Its size is fixed, and its second boundary is 16.9 Å away. The learned potential PET-MAD proposed forms at the boundary from 42 starts, and another from 50 more. r²SCAN relaxed 12 of those forms, mostly the likeliest to be lowest, and then 3 distortions of its lowest. The perfect crystal, in a cell of 240 sites, was searched likewise. Throughout, the perfect crystal included, the guest replaces one Hf atom. It may prefer another sort of site, which isn't compared here. A guest beside a vacancy wasn't tried, and a large one may lie lower there. Relaxations ran to 0.015 eV/Å, looser than the program's default, on 2 k-points with a Gaussian smearing of 0.01 eV. Each energy is a single point, with a search for lower electronic states, extrapolated to no smearing. The other cells' meshes are about as dense. The other methods are such single points on r²SCAN's lowest structures, scaled to their own volume of HfO2: HSE06 (510 eV, lengths × 1), DD-PBE0 (510 eV, lengths × 1.001) and PBEsol (510 eV, lengths × 0.9974). DD-PBE0 is the dielectric-dependent hybrid, with 22.0% of exact exchange, from r²SCAN's ε∞ of the crystal. The hybrids' search is the program's lighter one, without its test of stability. The cell's charge is fixed, on a uniform background. No energy or level is corrected for its images, whose effect only partly cancels between sites, and the boundary has no space charge of its own. Levels are one-electron energies, averaged over the k-points and counted from the perfect crystal's valence edge in the same method. Up to four near the gap are listed, if they lie in it or have a fifth of their weight near the guest. Neighbours are an element's atoms up to 1.25 times as far as its nearest. A segregation energy is a form's energy less that of the guest's lowest form in the perfect crystal, so a negative one means that the boundary binds it. For that, the perfect crystal's form was copied to places in the middle of a grain of the same cell and relaxed there, and their mean is the zero. The other methods take one copy, and are corrected by how far that lies from the mean in r²SCAN. Whether the guest would dissolve or precipitate isn't tested.", "known_errors": "In our tests on 5 cases in oxides, twice the area moved the lowest segregation energy by 0.07 eV on average (12% of the mean size, and at most 0.29 eV). Harder searches on other potentials found a form over 0.05 eV lower, in the bulk or at the boundary, in none of 12 random cases.", "lab_check": "Our segregation energies in oxides have no lab check, as we found no usable measurement.", "clean_boundary": {"method": "r²SCAN", "crystal": "monoclinic", "disorientation_deg": 180.0, "energy_J_m2": 0.624, "excess_volume_A": 0.1, "roomiest_hole_radius_A": 2.08, "roomiest_hole_radius_in_the_bulk_A": 2.03, "repeat_in_coincidence_cells": 1, "found_by": "A search of 1,187 trials on interatomic potentials, ranked by the learned PET-MAD, varied the grains' slide, the boundary's number of atoms and its repeat, at the crystal's composition. r²SCAN relaxed the lowest candidates, and this is the lowest of those that ended soundly, or the simplest that ties with it."}, "gap_of_the_perfect_crystal_eV": {"r²SCAN": 4.59, "HSE06": 5.68, "DD-PBE0": 6.15, "PBEsol": 4.0}, "in_the_perfect_crystal": [{"form": "in place of Hf", "r²SCAN": {"site_without_the_guest": {"neighbours": "7 O at a mean 2.15 Å", "Voronoi_volume_A3": 9.2}, "guest_to_neighbours_A": {"O": [1.85, 1.93, 1.94, 2.08, 2.09, 2.11]}, "guest_Voronoi_volume_A3": 8.1, "largest_move_of_the_host_A": 0.3, "guest_Bader_charge_e": 2.6, "levels": [{"eV": 0.05, "filling": 1.0, "share_on_the_guest": 0.0, "share_within_3.2_A": 0.4}]}}], "in_a_grains_middle": [{"form": "in place of Hf", "r²SCAN": {"site_without_the_guest": {"neighbours": "7 O at a mean 2.15 Å", "Voronoi_volume_A3": 9.2}, "guest_to_neighbours_A": {"O": [1.86, 1.93, 1.94, 2.04, 2.06, 2.16]}, "guest_Voronoi_volume_A3": 8.1, "largest_move_of_the_host_A": 0.36, "guest_Bader_charge_e": 2.6, "levels": [{"eV": 0.05, "filling": 1.0, "share_on_the_guest": 0.0, "share_within_3.2_A": 0.3}, {"eV": 0.11, "filling": 1.0, "share_on_the_guest": 0.0, "share_within_3.2_A": 0.15}, {"eV": 0.2, "filling": 1.0, "share_on_the_guest": 0.0, "share_within_3.2_A": 0.43}], "copies_from_their_mean_eV": [-0.03, -0.03, 0.03, 0.03]}, "HSE06": {"levels": [{"eV": 0.05, "filling": 1.0, "share_on_the_guest": 0.0, "share_within_3.2_A": 0.3}, {"eV": 0.12, "filling": 1.0, "share_on_the_guest": 0.0, "share_within_3.2_A": 0.16}, {"eV": 0.22, "filling": 1.0, "share_on_the_guest": 0.0, "share_within_3.2_A": 0.41}]}}], "at_the_boundary": [{"form": "in place of Hf, 1.6 Å from the plane", "such_places_per_nm2": 4.86, "r²SCAN": {"site_without_the_guest": {"neighbours": "7 O at a mean 2.16 Å", "Voronoi_volume_A3": 9.5}, "guest_to_neighbours_A": {"O": [1.85, 1.9, 1.91, 1.95, 1.96]}, "guest_Voronoi_volume_A3": 8.4, "largest_move_of_the_host_A": 0.68, "guest_Bader_charge_e": 2.59, "levels": [{"eV": 0.2, "filling": 1.0, "share_on_the_guest": 0.0, "share_within_3.2_A": 0.53}, {"eV": 0.24, "filling": 1.0, "share_on_the_guest": 0.0, "share_within_3.2_A": 0.59}], "segregation_energy_eV": -0.6}, "HSE06": {"levels": [{"eV": 0.21, "filling": 1.0, "share_on_the_guest": 0.0, "share_within_3.2_A": 0.51}, {"eV": 0.24, "filling": 1.0, "share_on_the_guest": 0.0, "share_within_3.2_A": 0.58}]}}, {"form": "in place of Hf, on the plane (the roomiest site)", "such_places_per_nm2": 4.86, "r²SCAN": {"site_without_the_guest": {"neighbours": "7 O at a mean 2.18 Å", "Voronoi_volume_A3": 9.7}, "guest_to_neighbours_A": {"O": [1.83, 1.84, 1.92, 1.95, 2.09]}, "guest_Voronoi_volume_A3": 8.8, "largest_move_of_the_host_A": 0.52, "guest_Bader_charge_e": 2.59, "levels": [{"eV": 0.0, "filling": 1.0, "share_on_the_guest": 0.0, "share_within_3.2_A": 0.33}, {"eV": 0.03, "filling": 1.0, "share_on_the_guest": 0.0, "share_within_3.2_A": 0.21}, {"eV": 0.16, "filling": 1.0, "share_on_the_guest": 0.0, "share_within_3.2_A": 0.32}, {"eV": 0.33, "filling": 1.0, "share_on_the_guest": 0.0, "share_within_3.2_A": 0.55}], "segregation_energy_eV": -0.44}}, {"form": "in place of Hf, 3.4 Å from the plane", "such_places_per_nm2": 4.86, "r²SCAN": {"site_without_the_guest": {"neighbours": "7 O at a mean 2.15 Å", "Voronoi_volume_A3": 9.3}, "guest_off_that_site_A": 0.56, "guest_to_neighbours_A": {"O": [1.82, 1.82, 1.82, 1.88]}, "guest_Voronoi_volume_A3": 9.0, "largest_move_of_the_host_A": 0.58, "guest_Bader_charge_e": 2.58, "levels": [{"eV": -0.06, "filling": 1.0, "share_on_the_guest": 0.0, "share_within_3.2_A": 0.22}, {"eV": -0.01, "filling": 1.0, "share_on_the_guest": 0.0, "share_within_3.2_A": 0.22}, {"eV": 0.14, "filling": 1.0, "share_on_the_guest": 0.0, "share_within_3.2_A": 0.48}, {"eV": 0.22, "filling": 1.0, "share_on_the_guest": 0.0, "share_within_3.2_A": 0.4}], "segregation_energy_eV": -0.35}}, {"form": "in place of Hf, 1.7 Å from the plane (the tightest site)", "such_places_per_nm2": 4.86, "r²SCAN": {"site_without_the_guest": {"neighbours": "7 O at a mean 2.15 Å", "Voronoi_volume_A3": 9.2}, "guest_to_neighbours_A": {"O": [1.84, 1.87, 1.9, 1.96, 1.98]}, "guest_Voronoi_volume_A3": 8.2, "largest_move_of_the_host_A": 0.37, "guest_Bader_charge_e": 2.6, "levels": [{"eV": 0.03, "filling": 1.0, "share_on_the_guest": 0.0, "share_within_3.2_A": 0.27}, {"eV": 0.12, "filling": 1.0, "share_on_the_guest": 0.0, "share_within_3.2_A": 0.13}, {"eV": 0.19, "filling": 1.0, "share_on_the_guest": 0.0, "share_within_3.2_A": 0.23}, {"eV": 0.44, "filling": 1.0, "share_on_the_guest": 0.0, "share_within_3.2_A": 0.55}], "segregation_energy_eV": -0.15}}, {"form": "in place of Hf, 3.5 Å from the plane", "such_places_per_nm2": 4.86, "r²SCAN": {"site_without_the_guest": {"neighbours": "7 O at a mean 2.15 Å", "Voronoi_volume_A3": 9.3}, "guest_to_neighbours_A": {"O": [1.87, 1.94, 1.94, 2.0, 2.02, 2.18]}, "guest_Voronoi_volume_A3": 8.1, "largest_move_of_the_host_A": 0.56, "guest_Bader_charge_e": 2.6, "levels": [{"eV": 0.13, "filling": 1.0, "share_on_the_guest": 0.0, "share_within_3.2_A": 0.29}, {"eV": 0.2, "filling": 1.0, "share_on_the_guest": 0.0, "share_within_3.2_A": 0.16}], "segregation_energy_eV": 0.06}}], "lowest_form": {"segregation_energy_eV": {"r²SCAN": -0.6, "HSE06": -0.64, "DD-PBE0": -0.63, "PBEsol": -0.55}, "agreement": "The methods agree on the sign. In r²SCAN, HSE06, DD-PBE0 and PBEsol the boundary binds the guest. They span 0.09 eV, or 14% of the largest."}, "structure": {"about": "The lowest form at the boundary, relaxed in r²SCAN, in Å, from the guest outwards. The boundary is normal to z.", "cell": [[5.182, 7.943, 0.0], [-5.182, 7.943, 0.0], [0.0, 0.0, 33.82]], "atoms": "Al 0.00 0.00 0.00; O 1.32 -1.30 -0.01; O -1.10 -0.49 1.47; O -1.11 -0.47 -1.48; O 1.32 1.43 -0.03; O -1.25 1.52 0.01; O 1.45 -0.24 2.24; O 1.45 -0.27 -2.28; Hf -2.34 1.33 -1.79; Hf -2.37 1.33 1.78; O -1.59 -3.06 -0.24; Hf 2.68 1.35 1.74; Hf -0.37 3.48 -0.02; Hf 2.32 -2.06 1.62; Hf -0.18 -0.63 3.45; Hf 2.76 1.30 -1.74; Hf 2.33 -2.06 -1.66; Hf -0.16 -0.71 -3.46; O -1.06 2.93 -1.98; O -3.47 -1.43 0.17; O -1.14 3.03 1.93; Hf -2.78 -2.10 -1.68; Hf -2.49 -2.61 1.53; O 0.95 -3.60 1.39; O 1.00 -3.60 -1.47; O -1.61 0.83 3.64; O -1.62 0.72 -3.68; O -3.80 1.71 -0.12; O 3.90 -0.54 1.44; O 1.52 2.36 3.12; O -1.29 -2.41 3.22; O 1.63 2.38 -3.10; O 3.94 1.58 0.08; O 3.96 -0.49 -1.46; O -1.32 -2.51 -3.17; O -3.87 -0.27 -1.99; O 1.29 -2.37 3.62; O 1.03 4.22 1.34; O -4.08 0.15 2.00; Hf -0.19 -4.55 -0.08; O 1.31 -2.39 -3.68; O 0.95 4.42 -1.41; Hf -4.94 -0.03 0.04; O 0.96 0.39 4.85; O 0.92 0.36 -4.87; Hf 0.21 3.81 -3.32; Hf 0.16 3.87 3.28; O -1.37 -4.62 1.87; O 3.58 0.77 -3.68; O 3.65 0.95 3.59; Hf 0.17 -4.10 3.29; O -3.55 2.33 -3.15; O -1.74 4.99 -0.03; O -3.56 2.46 3.13; Hf 0.21 -4.19 -3.34; O -1.00 -5.12 -2.00; O -0.95 -1.25 5.38; O -0.90 -1.37 -5.39; Hf 2.37 1.84 4.99; Hf 2.38 1.75 -5.02; Hf -2.80 1.73 -5.04; O -1.25 3.37 -4.84; Hf -2.83 1.83 5.01; O -1.28 3.45 4.83; Hf -2.40 -2.66 5.10; Hf -2.36 -2.76 -5.14; O -4.22 0.37 4.80; Hf 2.80 -2.69 5.10; O -4.24 0.31 -4.84; O -1.33 5.45 -3.16; Hf 2.81 -2.77 -5.13; O -1.34 5.50 3.15; O 1.27 3.56 -5.34; O 1.25 3.64 5.31; O -1.29 -4.48 4.82; Hf 0.21 -0.22 6.71; Hf 0.23 -0.31 -6.74; O 1.34 5.63 3.51; O -1.26 -4.57 -4.86; O -1.34 1.40 6.51; O -1.33 1.31 -6.54; O 1.33 5.61 -3.65; O 1.66 -1.64 6.48; O 4.22 -1.24 5.33; O 1.69 -1.71 -6.51; O 1.24 -4.32 5.34; O 4.27 -1.36 -5.37; O 1.27 -4.41 -5.36; O 1.32 1.62 7.02; O 1.34 1.53 -7.06; Hf -0.21 3.12 -6.81; Hf -0.22 3.21 6.79; O -3.54 -1.64 6.48; O -3.49 -1.71 -6.51; O 3.84 1.40 6.50; O 3.85 1.30 -6.53; O -1.71 -3.34 7.04; Hf -0.22 7.25 -3.45; O -1.68 -3.43 -7.07; Hf -0.20 7.32 3.38; O -3.87 1.59 7.01; O -3.85 1.50 -7.05; Hf -0.24 -4.72 6.80; O -1.28 -0.66 8.20; Hf -4.98 -0.22 6.68; Hf -0.22 -4.82 -6.82; Hf -4.96 -0.32 -6.72; O -1.26 -0.75 -8.23; O -1.68 4.51 -7.06; O -1.70 4.60 7.04; O 1.25 -0.45 8.69; O 1.26 -0.55 -8.72; Hf -2.39 1.16 8.48; Hf -2.37 1.07 -8.51; O 0.87 -3.65 8.17; Hf 2.36 -2.28 8.38; Hf 2.80 1.17 8.48; Hf 2.81 1.07 -8.51; Hf 2.37 -2.37 -8.40; O 0.90 -3.76 -8.19; O 3.90 -0.65 8.19; O -0.91 2.47 -8.74; Hf -2.83 -2.27 8.38; O -0.90 2.54 8.73; O 3.92 -0.75 -8.23; Hf -2.81 -2.37 -8.41; O 0.90 4.19 -8.19; O 0.87 4.29 8.17; O -3.94 -0.45 8.69; O -3.92 -0.55 -8.73; Hf -0.24 -0.88 10.17; O 1.69 2.25 9.85; O 1.68 2.12 -9.89; Hf -0.22 -0.99 -10.21; O -0.90 -5.40 8.73; O -1.35 -2.71 9.88; O -0.91 -5.48 -8.74; O -1.34 -2.81 -9.92; O -1.72 0.50 10.41; O -1.64 0.45 -10.44; O -3.49 2.25 9.84; Hf 0.21 3.51 -10.09; Hf 0.20 3.62 10.07; O -3.50 2.12 -9.89; O 1.32 -2.49 10.38; O 1.31 -2.61 -10.41; Hf 0.21 -4.32 10.07; O 3.47 0.49 10.41; O 3.54 0.45 -10.44; Hf 0.22 -4.43 -10.10; O -1.34 5.13 -9.91; O -1.35 5.24 9.88; O 0.87 0.20 11.53; O 0.96 0.00 -11.56; O 1.31 5.33 -10.41; O 1.32 5.45 10.38; O -1.26 3.08 -11.58; O -1.27 3.19 11.57; Hf 2.36 1.58 11.75; Hf 2.37 1.46 -11.78; Hf -2.83 1.58 11.75; Hf -2.81 1.46 -11.78; O -0.91 -1.54 12.08; O -1.01 -1.56 -12.11; O -4.31 0.20 11.53; O -4.22 0.00 -11.56; Hf -0.22 6.95 -10.20; Hf -0.23 7.06 10.16; Hf -2.38 -2.93 11.85; Hf -2.38 -3.06 -11.87; Hf 2.80 -2.93 11.85; O -1.27 -4.75 11.57; Hf 2.81 -3.05 -11.87; O 1.25 3.40 12.06; O 1.27 3.29 -12.09; O -1.26 -4.86 -11.59; O 1.25 -4.54 12.06; O 1.27 -4.65 -12.09; O -1.35 1.14 13.25; Hf 0.20 -0.48 13.43; O 1.67 -1.87 13.22; Hf 0.19 -0.58 -13.50; O -1.39 1.12 -13.42; O 1.55 -2.12 -13.33; O -0.91 6.40 12.08; O -1.01 6.38 -12.11; O 1.23 1.24 -13.68; O -3.51 -1.87 13.22; O 3.83 1.14 13.25; Hf -0.23 2.96 13.55; O 1.31 1.35 13.75; Hf -0.20 2.86 -13.60; O -3.63 -2.12 -13.33; O 3.80 1.12 -13.42; O -3.95 1.24 -13.68; O -1.61 -3.64 -13.74; O -1.66 -3.55 13.77; O -3.88 1.35 13.75; Hf -0.23 -4.98 13.55; O -1.61 4.30 -13.74; Hf -0.20 -5.08 -13.60; O -1.66 4.40 13.77; O -1.27 -0.91 14.92; O -1.05 -1.39 -14.94; Hf 0.20 7.47 13.43; Hf 0.19 7.36 -13.50; Hf -2.38 0.91 15.21; O 0.95 3.96 14.89; O 0.95 -3.98 14.89; O 3.91 -0.91 14.92; O 1.26 -0.69 15.42; O 1.33 3.41 -15.05; Hf 2.80 0.91 15.21; O 1.33 -0.56 -15.43; Hf 2.37 -2.52 15.12; Hf 2.46 -2.57 -15.11; O 4.13 -1.39 -14.94; Hf -2.73 -2.57 -15.11; Hf -2.81 -2.52 15.12; Hf 2.46 1.41 -15.37; O -1.01 2.39 15.45; Hf -2.73 1.41 -15.37; O 1.33 -4.53 -15.05; O -1.05 2.58 -15.55; O -3.85 -0.56 -15.43; O -3.92 -0.69 15.42; O -1.01 -5.55 15.45; O -1.05 -5.36 -15.55; O -1.61 0.33 -16.74; O 1.55 1.85 16.67; Hf -0.20 -1.12 -16.87; O -1.39 -2.86 16.75; O 1.23 -2.74 -16.81; O 3.57 0.33 -16.74; O -3.63 1.85 16.67; Hf 0.18 3.38 16.83; Hf 0.18 -4.56 16.83; O -1.39 5.08 16.75; O 1.23 5.21 -16.81; Hf -0.20 6.83 -16.87"}, "run_times": ["relaxations with the learned potential PET-MAD, which propose the guest's sites, 2 runs (240 atoms): 507 to 662 s each on 16 vCPUs (AMD EPYC).", "r²SCAN relaxation, 33 runs (240 atoms): 183 to 1,477 s each on 16 vCPUs (AMD EPYC, Intel Xeon, Intel Xeon 6975P-C, Intel Xeon Platinum 8488C).", "r²SCAN single point, with a search for lower electronic states, in the DFT code (240 atoms): 31 s on one H200.", "drawing starts for a learned potential, 2 runs (240 atoms): 3 s each on 4 vCPUs (AMD EPYC, Intel Xeon).", "relaxations with a learned potential, and not DFT, 2 runs (240 atoms): 2 to 17 s each on one shared H100.", "r²SCAN single point, with a search for lower electronic states, in the DFT code, 6 runs (240 atoms): 26 to 54 s each on one H100.", "r²SCAN single point, with a search for lower electronic states, in the DFT code, 5 runs (240 atoms): 706 to 1,510 s each on 16 vCPUs (AMD EPYC, Intel Xeon).", "r²SCAN band edges of the perfect crystal (12 atoms): 5 s on 16 vCPUs (AMD EPYC).", "HSE06 stresses of the perfect crystal, for its lattice, in the DFT code (12 atoms): 42 s on 16 vCPUs (AMD EPYC).", "HSE06 single point, with a search for lower electronic states, in the DFT code, 2 runs (240 atoms): 80 to 84 s each on one H100.", "HSE06 single point, with a search for lower electronic states, in the DFT code (240 atoms): 78 s on one H200.", "HSE06 band edges of the perfect crystal (12 atoms): 14 s on 16 vCPUs (AMD EPYC).", "r²SCAN electronic permittivity of the perfect crystal (12 atoms): 29 s on 16 vCPUs (AMD EPYC).", "DD-PBE0 stresses of the perfect crystal, for its lattice, in the DFT code (12 atoms): 34 s on 16 vCPUs (AMD EPYC).", "DD-PBE0 single point, with a search for lower electronic states, in the DFT code, 2 runs (240 atoms): 91 to 93 s each on one H100.", "DD-PBE0 single point, with a search for lower electronic states, in the DFT code (240 atoms): 88 s on one H200.", "DD-PBE0 band edges of the perfect crystal (12 atoms): 16 s on 16 vCPUs (AMD EPYC).", "PBEsol stresses of the perfect crystal, for its lattice, in the DFT code (12 atoms): 10 s on 16 vCPUs (AMD EPYC).", "PBEsol single point, with a search for lower electronic states, in the DFT code (240 atoms): 592 s on 16 vCPUs (AMD EPYC).", "PBEsol single point, with a search for lower electronic states, in the DFT code (240 atoms): 18 s on one H200.", "PBEsol band edges of the perfect crystal (12 atoms): 4 s on 16 vCPUs (AMD EPYC).", "r²SCAN relaxation, 8 runs (240 atoms): 14 to 29 s each on one H100.", "PBEsol single point, with a search for lower electronic states, in the DFT code (240 atoms): 20 s on one H100."]}